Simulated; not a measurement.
{"formula": "Ba2AgGeSi2", "space_group": "Fmmm", "property": "orbital make-up of the electronic states", "method": {"name": "r²SCAN, with Löwdin's projections of the states", "program": "our DFT code", "known_error": "In our tests on 61 crystals, our DFT code and VASP agreed within 0.05 eV on a centre and 1 point on a share nine times in ten, but another choice of orbitals often changes a share by 10 to 60% of itself, and typically moves a centre by 0.1 eV, or by 0.3 for an early metal's d and 0.7 for a metal's p."}, "notes": ["Our DFT code projects the states on free atoms' orbitals, made orthogonal by Löwdin's method, and our own script averages over energy, so counts and shares are approximate.", "A shell's centre is the mean energy of the middle 80% of its filled states, over all its element's atoms, and its marks are the means around their 10% and 90% points. Its count includes its share of the bonds, so a formally empty shell has one too.", "Energies are from the Fermi level, and states are counted down to −12 eV, or −17 for Ba 5p, Ge 4s, Ge 4p and Si 3p. A shell may have gaps between its marks, so its centre is a mean and needn't be a level. Weight in a distant band can pull a mark far out, and the centre too.", "Densities of states are of both spins, and are converged to about 5%, except beside narrow peaks and in dips. Those at the Fermi level are averaged over about 0.1 eV, so beside a steep edge they take in its tail.", "The rest of the states lies in shells that aren't named, such as most elements' outer s, or in no orbital, as between the atoms. Most metals' empty p shells aren't projected on, so their neighbours' counts and shares take in part of that weight.", "The empty d shell of Ba is projected on for the shares, and not for the counts.", "The d shell of Ba is wide enough to take in part of the neighbours' states, so its weight at the Fermi level can be too high.", "These states are calculated without spin–orbit coupling, which would split Ba 5p."], "values": {"filled_shells": {"Ba 5p": {"electrons_per_atom": 6.0, "centre_eV": -13.88, "lower_mark_eV": -14.2, "upper_mark_eV": -13.2}, "Ag 4d": {"electrons_per_atom": 9.8, "centre_eV": -5.39, "lower_mark_eV": -6.0, "upper_mark_eV": -4.7}, "Ge 4s": {"electrons_per_atom": 1.5, "centre_eV": -8.74, "lower_mark_eV": -10.5, "upper_mark_eV": -4.1}, "Ge 4p": {"electrons_per_atom": 3.5, "centre_eV": -2.69, "lower_mark_eV": -7.2, "upper_mark_eV": -0.8}, "Si 3p": {"electrons_per_atom": 3.4, "centre_eV": -2.72, "lower_mark_eV": -7.4, "upper_mark_eV": -0.7}}, "states_at_the_fermi_level_per_eV_per_atom": 0.17, "mean_states_per_eV_per_atom_in_ranges_from_the_fermi_level": {"−1.5 to 0 eV": 0.37, "−0.3 to 0 eV": 0.11, "0 to 0.3 eV": 0.36, "0 to 1.5 eV": 0.39}, "shares_at_the_fermi_level_percent": {"Ba 5d": 49, "Si 3p": 30, "Ge 4p": 7, "Ag 4d": 1, "Ge 4s": 1, "the rest": 11}, "states_at_the_fermi_level_per_eV_per_atom_of_its_element": {"Ba 5d": 0.25, "Ag 4d": 0.013, "Ge 4s": 0.011, "Ge 4p": 0.075, "Si 3p": 0.15}}, "structure": {"cell": {"a": 8.706, "b": 9.959, "c": 15.036}, "sites": [["Ba", "8f", 0.25, 0.25, 0.25], ["Ba", "8h", 0, 0.2458, 0], ["Ag", "8i", 0, 0, 0.3385], ["Ge", "8i", 0, 0, 0.1608], ["Si", "16n", 0.2561, 0, 0.421]], "relaxed_in": "r²SCAN", "starting_structure": "a guess, made by putting other elements into a known structure and scaling its cell"}, "ground_state": {"method": "r²SCAN", "program": "our DFT code", "energy_above_hull_meV_per_atom": 4, "magnetic_order": "none"}, "notes_on_the_results": {"notes": ["Within 1.5 eV of the Fermi level the density of states, per eV and atom and averaged over about 0.1 eV, is highest (0.63) at −0.80 eV. It stays above half of that from −2.73 to −0.43 eV, which reaches beyond those 1.5 eV. Within 1.5 eV of the Fermi level it is lowest (0.10) at −0.15 eV."]}, "run_times": {"this_property": ["Our DFT code, r²SCAN single point with density of states, 2 runs (12 atoms, 6×6×6 k-mesh, 11×11×11 k-mesh for the density of states): 38 to 45 s each on 16 vCPUs (AMD EPYC).", "Of these, the runs added for the analysis of the shells (methods run: r²SCAN) used 10 vCPU-minutes.", "Of these, the runs added for the analysis of the Fermi level (methods run: r²SCAN) used 12 vCPU-minutes.", "A calculation may also rest on runs that weren't added for it."]}}